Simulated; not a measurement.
{"formula": "Mg3Si2As4", "space_group": "C2/c", "property": "elastic stiffness", "method": {"name": "r²SCAN, from the stresses under strains of about 1% with the atoms relaxed, at 0 K", "program": "dft", "known_error": "In our tests of r²SCAN on semiconductors and insulators without moments, the bulk modulus was typically 6% from the measured one (167 crystals), and the shear modulus 4%, mostly too high (57)."}, "notes": ["The constants are the independent ones, in Voigt's notation, with x along a and y in the plane of a and b.", "The first three moduli are a polycrystal's, as Hill's means of Reuss's and Voigt's bounds, and they give the sound speeds and the Debye temperature. The hydrostatic bulk modulus is a single crystal's, in the limit of zero pressure. The minimum conductivity is Cahill's estimate of what vibrations alone would carry in the same solid fully disordered, at high temperature, and isn't the crystal's.", "An elastically stable crystal can still have unstable vibrations."], "structure": {"cell": {"a": 8.523, "b": 15.453, "c": 6.659, "beta": 122.87}, "sites": [["Mg", "4e", 0, 0.0562, 0.25], ["Mg", "4e", 0, 0.3248, 0.25], ["Mg", "4e", 0, 0.5636, 0.25], ["Si", "8f", 0.1605, 0.1764, 0.8474], ["As", "8f", 0.2468, 0.3073, 0.7474], ["As", "8f", 0.2479, 0.4448, 0.2619]], "relaxed_in": "r²SCAN", "starting_structure": "a guess, made by putting other elements into another crystal's structure, and relaxing or resizing it with learned potentials"}, "values": {"bulk_modulus_GPa": 57.7, "shear_modulus_GPa": 33.0, "young_modulus_GPa": 83.2, "poisson_ratio": 0.26, "elastically_stable": true, "elastic_constants_GPa": {"C11": 102, "C12": 27.5, "C13": 36.6, "C22": 105, "C23": 36.8, "C33": 111, "C44": 41.7, "C55": 43.7, "C66": 17.4, "C15": 6.8, "C25": -3.8, "C35": -2.6, "C46": -2.5}, "density_g_per_cm3": 3.87, "hydrostatic_bulk_modulus_GPa": 57.6, "bulk_modulus_bounds_GPa": [57.6, 57.9], "shear_modulus_bounds_GPa": [30.9, 35.1], "universal_anisotropy_index": 0.68, "bulk_over_shear_modulus": 1.75, "young_moduli_along_x_y_z_GPa": [86.3, 90.1, 90.4], "linear_compressibilities_along_x_y_z_per_TPa": [6.4, 6.12, 4.86], "longitudinal_sound_speed_km_per_s": 5.13, "transverse_sound_speed_km_per_s": 2.92, "mean_sound_speed_km_per_s": 3.25, "debye_temperature_K": 354, "minimum_lattice_thermal_conductivity_W_per_m_K": 0.82}, "ground_state": {"method": "r²SCAN", "program": "dft", "energy_above_hull_meV_per_atom": 79, "magnetic_order": "none"}, "notes_on_the_results": {"notes": ["The remaining notes are on the crystal's structure and ground state.", "At its size, the gap in r²SCAN is typically 20 to 40% too narrow, by our tests, and can be under half the real one."]}, "run_times": {"this_property": ["r²SCAN relaxation in a fixed cell for the elastic constants, 9 runs (18 atoms, 63 k-points): from 16 s to 62 s (both of those: 5 steps) on 16 vCPUs, summing to 5.5 min."]}}